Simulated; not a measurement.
{"material": "C2/m In₂Si₂O₇(110) on F-43m AlP(110)", "family": "junctions of semiconductors and insulators", "design": {"substrate": "AlP", "film": "In2Si2O7", "fit": 1}, "method": "One abrupt interface between two stoichiometric slabs in vacuum, at 0 K, with the film strained to the substrate. Indices are on the axes of each space group's standard setting. Each crystal was relaxed beforehand in r²SCAN+rVV10 in VASP. The learned potential PET-MAD ranked its faces and endings, and with D3 chose the arrangement, and but for magnetic metals and some other magnets set the film's thinning and inner displacements and each slab's far face, which DFT holds as they are. r²SCAN+rVV10 in our DFT code (PAW, 480 eV, dipole correction) relaxed up to 6 Å on each side of the interface, and the same atoms of each slab alone, for up to three pairs of endings. The values are those of the pair with the highest work of separation less the cost of its two cuts, which is the potential's less what the bare slabs gain in DFT. Band edges are those of the unstrained bulk crystals in HSE06, plus any spin–orbit shift from r²SCAN in VASP, lined up by the atoms' potentials in each slab's middle, and followed to the interface along any field there.", "check_against_measurements": {"summary": "The valence offsets were compared with published measurements on 103 pairs, whatever face was measured, and the conduction offsets on 40, many of them derived from measured gaps. They were 0.91 and 0.93 eV off (root mean square). Half of the valence offsets were within 0.38 eV, but 19 missed by over 1 eV, and the worst by 3.9 eV. Sorted afterwards, those with a face that is said to be made neutral by a partly filled plane, or with a warning of a field, did no better than predicting no change, and those with a gap of over 6 eV were about 1.2 eV off. The work and the dipole are unchecked. About a fifth of the library was added after this comparison: most of its magnets, ordered alloys and semimetals, every crystal of over 24 atoms, and those with Pr, Nd or a noble gas.", "properties": {"valence offset": {"bar": "missed, with a mean error in a change of 0.92 eV, against a bar of 0.35 and 1.76 for predicting no change", "least_change_taken_as_resolved": "0.95 eV"}, "conduction offset": {"bar": "missed, with a mean error in a change of 0.70 eV, against a bar of 0.35 and 1.42 for predicting no change", "least_change_taken_as_resolved": "0.95 eV"}}}, "known_limit": "Our DFT code often warns that a k-mesh, which is shifted off Γ, lacks the crystal's symmetry. For 107 bulk crystals with that warning, the HSE06 gaps were within 0.1 eV of VASP's. Its effect on the slabs is untested.", "warnings": ["Nothing tests how far the two crystals would react in time, or whether this interface could be grown. Other faces, endings or oxygen contents can give very different values."], "substrate": {"formula": "AlP", "space_group": "F-43m", "lattice_lengths_A": [5.464, 5.464, 5.464], "face": "(110)", "cells_in_the_ending": 1, "outer_planes_before_relaxing": "AlP, AlP at 1.9 Å", "on_the_relaxed_bare_face": "each element's outermost atom lies at a depth of 0.0 Å for P and 0.6 Å for Al", "hse06_gap_eV": 2.27, "r2scan_rvv10_gap_without_spin_orbit_coupling_eV": 1.86, "spin_orbit_coupling_included": false, "bare_ionisation_energy_eV": 6.29, "bare_electron_affinity_eV": 4.03}, "film": {"formula": "In2Si2O7", "space_group": "C2/m", "lattice_lengths_A": [6.643, 8.621, 4.704], "face": "(110)", "cells_in_the_ending": 1, "outer_planes_before_relaxing": "O₂, In at 0.4 Å, Si at 0.9 Å, O at 1.6 Å", "on_the_relaxed_bare_face": "each element's outermost atom lies at a depth of 0.0 Å for O, 0.6 Å for In and 0.9 Å for Si", "note": "The lattice lengths are the unstrained crystal's, and the bare levels the strained film's.", "hse06_gap_eV": 4.78, "r2scan_rvv10_gap_without_spin_orbit_coupling_eV": 3.6, "spin_orbit_coupling_included": true, "bare_ionisation_energy_eV": 8.62, "bare_electron_affinity_eV": 3.84}, "fit": "4 cells of In₂Si₂O₇(110) on 5 of AlP(110), with [001] along [1-11], in 105.5 Å² and 276 atoms; the film is strained by +3.5% and +0.5% in the plane and −1.9% along its normal", "values": {"valence_offset_eV": -3.04, "conduction_offset_eV": -0.53, "work_of_separation_J_per_m2": 1.45, "shortest_distance_across_A": 1.66, "interface_dipole_eV": -0.71, "alignment": "staggered (type II), with the lower conduction edge in In₂Si₂O₇ and the higher valence edge in AlP"}, "standard_errors": {}, "definitions": {"valence_offset_eV": "The film's valence edge less the substrate's.", "conduction_offset_eV": "The film's conduction edge less the substrate's.", "work_of_separation_J_per_m2": "The energy to part the interface into two relaxed slabs, with the film still strained.", "shortest_distance_across_A": "The shortest distance between an atom of the substrate and one of the film.", "interface_dipole_eV": "How far joining raises the film's levels against the substrate's, from where a common vacuum level puts them."}, "search": ["the learned potential PET-MAD, with D3's dispersion, relaxed 32 placings, and has a work of separation of 1.40 J/m² for this one", "AlP ends, before relaxing and in one cell of its face, in AlP, AlP at 1.9 Å", "In₂Si₂O₇ ends, before relaxing and in one cell of its face, in O₂, In at 0.4 Å, Si at 0.9 Å, O at 1.6 Å"], "other_endings": [], "bonding": "shortest distance across 1.66 Å (O–P, the film's atom first); contacts within 1.17 times their covalent radii and 0.7 Å of both atoms' shortest: O–P 0.9 per nm² at 1.66 Å, O–Al 4.7 per nm² at 1.81–2.13 Å, In–P 2.8 per nm² at 2.51–2.68 Å, In–Al 0.9 per nm² at 2.66 Å", "structure": {"cell_A": [[-7.727, 5.464, 0.0], [-3.863, -10.927, 0.0], [0.0, 0.0, 51.84]], "symbols": "Al P Al P Al P Al P Al P Al P Al P Al P Al P Al P Al P Al P Al P Al P Al P Al P Al P Al P Al P Al P Al P Al P Al P Al P Al P Al P Al P Al P Al P Al P Al P Al P Al P Al P Al P Al P Al P Al P Al P Al P Al P Al P Al P Al P Al P Al P Al P Al P Al P Al P O O In Si O O O Si In O O O O In Si O O O Si In O O O O In Si O O O Si In O O O O In Si O O O Si In O O O O In Si O O O Si In O O O O In Si O O O Si In O O O O In Si O O O Si In O O O O In Si O O O Si In O O O O In Si O O O Si In O O O O In Si O O O Si In O O O O In Si O O O Si In O O O O In Si O O O Si In O O O O In Si O O O Si In O O O O In Si O O O Si In O O O O In Si O O O Si In O O O O In Si O O O Si In O O", "substrate_atoms": 100, "positions_from_the_learned_potential_A": [[-5.8, -3.14, 7.24], [-7.73, -4.24, 6.63], [-7.73, -5.46, 8.65], [-5.8, -1.36, 8.75], [-5.79, -2.75, 10.69], [-7.73, -4.12, 10.65], [-7.73, -5.46, 12.59], [-5.8, -1.37, 12.59], [-5.8, -2.73, 14.53], [-7.73, -4.1, 14.53], [-7.73, -5.46, 16.46], [-5.8, -1.37, 16.46], [-5.8, -2.73, 18.39], [-7.73, -4.1, 18.39], [-7.76, -5.46, 20.34], [-5.78, -1.38, 20.33], [-5.8, -2.83, 22.22], [-7.83, -4.06, 22.27], [-8.03, -5.61, 24.07], [-5.64, -1.34, 24.04], [-5.8, 2.33, 7.24], [-7.73, 1.22, 6.63], [-7.73, 0.0, 8.65], [-5.8, 4.1, 8.75], [-5.79, 2.72, 10.69], [-7.73, 1.34, 10.65], [-7.73, 0.0, 12.59], [-9.66, -6.83, 12.59], [-5.8, 2.73, 14.53], [-7.73, 1.37, 14.53], [-7.73, 0.0, 16.46], [-9.66, -6.83, 16.46], [-5.8, 2.73, 18.39], [-7.73, 1.37, 18.39], [-7.73, -0.03, 20.32], [-5.82, 4.1, 20.29], [-5.86, 2.68, 22.19], [-7.7, 1.2, 22.3], [-7.79, -0.19, 24.37], [-5.94, 3.84, 24.13], [-1.94, -3.14, 7.24], [-3.87, -4.24, 6.63], [-3.86, -5.46, 8.65], [-1.93, -1.36, 8.75], [-1.93, -2.75, 10.69], [-3.86, -4.12, 10.65], [-3.86, -5.46, 12.59], [-1.93, -1.37, 12.59], [-1.93, -2.73, 14.53], [-3.86, -4.1, 14.53], [-3.86, -5.46, 16.46], [-1.93, -1.37, 16.46], [-1.93, -2.73, 18.39], [-3.86, -4.1, 18.39], [-3.87, -5.48, 20.3], [-1.89, -1.36, 20.3], [-1.82, -2.8, 22.16], [-3.78, -4.05, 22.17], [-3.82, -5.25, 24.14], [-1.95, -1.38, 24.0], [-5.8, -8.6, 7.24], [-3.87, 1.22, 6.63], [-3.86, 0.0, 8.65], [-5.8, -6.83, 8.75], [-5.79, -8.21, 10.69], [-3.86, 1.34, 10.65], [-3.86, 0.0, 12.59], [-5.8, -6.83, 12.59], [-5.8, -8.2, 14.53], [-3.86, 1.37, 14.53], [-3.86, 0.0, 16.46], [-5.8, -6.83, 16.46], [-5.8, -8.2, 18.39], [-3.86, 1.37, 18.39], [-3.83, -0.01, 20.32], [-5.81, -6.81, 20.32], [-5.75, -8.1, 22.32], [-3.82, 1.48, 22.15], [-3.81, 0.08, 23.99], [-5.84, -6.41, 23.96], [-9.66, -3.14, 7.24], [-3.87, -9.7, 6.63], [-3.86, -10.92, 8.65], [-9.66, -1.36, 8.75], [-9.66, -2.75, 10.69], [-3.86, -9.59, 10.65], [0.0, 0.0, 12.59], [-9.66, -1.37, 12.59], [-9.66, -2.73, 14.53], [-3.86, -9.56, 14.53], [0.0, 0.0, 16.46], [-9.66, -1.37, 16.46], [-9.66, -2.73, 18.39], [-3.86, -9.56, 18.39], [-3.86, -10.89, 20.35], [-9.68, -1.37, 20.29], [-9.72, -2.68, 22.25], [-3.88, -9.53, 22.31], [-7.69, 5.32, 24.11], [-9.76, -1.46, 24.25], [-1.47, 0.9, 44.99], [-5.33, 0.79, 45.21], [-5.0, -1.18, 44.56], [-1.62, -0.59, 44.29], [-3.13, -0.77, 43.56], [-0.49, -0.66, 43.11], [-5.75, -1.05, 42.64], [-7.17, -8.35, 41.98], [-3.76, -0.76, 41.5], [-3.94, -2.96, 41.21], [-3.15, 1.26, 41.03], [-2.13, -0.98, 40.02], [-5.27, -0.87, 40.0], [-5.36, -9.87, 39.61], [-1.99, -2.35, 39.13], [-3.41, -2.73, 38.4], [-4.71, 0.67, 38.02], [-2.15, 1.32, 37.63], [-3.58, 0.95, 36.91], [-4.07, -2.47, 36.43], [-0.3, -0.54, 36.04], [-3.43, -0.43, 36.02], [-2.44, -2.66, 34.94], [-5.58, -9.38, 34.92], [-1.8, -0.62, 34.53], [-6.15, -1.3, 34.05], [-3.71, 2.42, 33.32], [-5.01, -1.02, 32.95], [-2.46, -0.36, 32.56], [-3.88, -0.74, 31.83], [-0.51, -0.05, 31.35], [-4.46, 0.51, 30.96], [-3.73, -2.11, 30.94], [-6.59, -1.61, 29.71], [-2.0, -0.19, 29.8], [-2.14, -2.33, 29.42], [-2.59, 1.09, 28.98], [-4.0, 0.68, 28.28], [-5.35, -9.53, 27.83], [-2.89, -2.45, 27.23], [-4.29, -2.98, 26.52], [-4.5, 1.23, 26.29], [-4.99, -2.01, 25.41], [-0.14, 0.08, 25.9], [-5.33, -3.2, 44.99], [-9.2, -3.31, 45.21], [-8.87, -5.27, 44.56], [-5.48, -4.68, 44.29], [-6.99, -4.87, 43.56], [-4.36, -4.76, 43.11], [-9.61, -5.15, 42.64], [-7.17, -1.52, 41.98], [-7.63, -4.86, 41.5], [-7.8, -7.06, 41.21], [-7.01, -2.84, 41.03], [-6.0, -5.08, 40.02], [-9.14, -4.97, 40.0], [-5.36, -3.04, 39.61], [-5.85, -6.45, 39.13], [-7.27, -6.82, 38.4], [-8.57, -3.43, 38.02], [-6.02, -2.78, 37.63], [-7.44, -3.15, 36.91], [-7.93, -6.56, 36.43], [-4.16, -4.63, 36.04], [-7.29, -4.52, 36.02], [-6.3, -6.76, 34.94], [-5.58, -2.56, 34.92], [-5.66, -4.72, 34.53], [-10.02, -5.4, 34.05], [-7.57, -1.68, 33.32], [-8.88, -5.12, 32.95], [-6.32, -4.46, 32.56], [-7.74, -4.84, 31.83], [-4.37, -4.15, 31.35], [-8.33, -3.59, 30.96], [-7.6, -6.21, 30.94], [-10.57, -5.71, 29.87], [-5.9, -4.22, 29.86], [-5.97, -6.4, 29.56], [-6.49, -3.04, 28.89], [-7.96, -3.38, 28.24], [-5.39, -3.0, 27.68], [-6.71, -5.91, 27.7], [-8.09, -6.31, 26.9], [-8.83, -2.95, 26.31], [-8.22, -5.03, 25.79], [-4.03, -4.42, 25.74], [-5.33, 3.63, 44.99], [-1.47, -1.94, 45.21], [-8.87, 1.56, 44.56], [-5.48, 2.15, 44.29], [-6.99, 1.96, 43.56], [-4.36, 2.07, 43.11], [-1.89, -3.78, 42.64], [-11.04, -5.62, 41.98], [-7.63, 1.97, 41.5], [-7.8, -0.23, 41.21], [-7.01, 3.99, 41.03], [-6.0, 1.75, 40.02], [-1.41, -3.6, 40.0], [-9.22, -7.13, 39.61], [-5.85, 0.38, 39.13], [-7.27, 0.01, 38.4], [-0.85, -2.06, 38.02], [-6.02, 4.05, 37.63], [-7.44, 3.68, 36.91], [-7.93, 0.27, 36.43], [-4.16, 2.2, 36.04], [-7.29, 2.31, 36.02], [-6.3, 0.07, 34.94], [-9.44, -6.65, 34.92], [-5.66, 2.11, 34.53], [-2.29, -4.03, 34.05], [-7.57, 5.15, 33.32], [-8.88, 1.71, 32.95], [-6.32, 2.37, 32.56], [-7.74, 1.99, 31.83], [-4.37, 2.68, 31.35], [-8.33, 3.24, 30.96], [-7.6, 0.62, 30.94], [-2.82, -4.34, 29.81], [-5.81, 2.67, 29.7], [-5.92, 0.43, 29.49], [-6.55, 3.89, 28.92], [-7.97, 3.42, 28.18], [-9.43, -6.4, 27.77], [-6.54, 0.84, 27.58], [-7.89, 0.24, 26.94], [-0.98, -2.16, 26.17], [-8.14, 1.19, 25.6], [-7.69, -7.73, 26.31], [-9.2, -0.47, 44.99], [-5.33, -6.04, 45.21], [-5.0, -8.0, 44.56], [-9.35, -1.95, 44.29], [-3.13, -7.6, 43.56], [-8.22, -2.03, 43.11], [-5.75, -7.88, 42.64], [-3.31, -4.25, 41.98], [-3.76, -7.59, 41.5], [-3.94, -9.79, 41.21], [-3.15, -5.57, 41.03], [-9.86, -2.34, 40.02], [-5.27, -7.7, 40.0], [-9.22, -0.31, 39.61], [-9.71, -3.72, 39.13], [-3.41, -9.56, 38.4], [-4.71, -6.16, 38.02], [-2.15, -5.51, 37.63], [-3.58, -5.88, 36.91], [-4.07, -9.3, 36.43], [-8.02, -1.9, 36.04], [-3.43, -7.26, 36.02], [-10.16, -4.03, 34.94], [-9.44, 0.18, 34.92], [-9.52, -1.99, 34.53], [-6.15, -8.13, 34.05], [-3.71, -4.41, 33.32], [-5.01, -7.85, 32.95], [-10.19, -1.73, 32.56], [-3.88, -7.57, 31.83], [-8.24, -1.42, 31.35], [-4.46, -6.32, 30.96], [-3.73, -8.94, 30.94], [-6.58, -8.46, 29.88], [-9.7, -1.48, 29.76], [-9.82, -3.7, 29.5], [-2.64, -5.72, 28.92], [-4.03, -6.22, 28.22], [-9.22, 0.22, 27.83], [-10.47, -3.65, 27.52], [-4.15, -9.48, 26.76], [-5.11, -6.53, 26.4], [-4.4, -8.32, 25.72], [-7.6, -1.18, 26.23]], "relaxed_positions_A": [[-5.8, -3.14, 7.24], [-7.73, -4.24, 6.63], [-7.73, -5.46, 8.65], [-5.8, -1.36, 8.75], [-5.79, -2.75, 10.69], [-7.73, -4.12, 10.65], [-7.73, -5.46, 12.59], [-5.8, -1.37, 12.59], [-5.8, -2.73, 14.53], [-7.73, -4.1, 14.53], [-7.73, -5.46, 16.46], [-5.8, -1.37, 16.46], [-5.8, -2.73, 18.39], [-7.73, -4.1, 18.39], [-7.76, -5.46, 20.35], [-5.78, -1.38, 20.34], [-5.8, -2.83, 22.24], [-7.83, -4.07, 22.3], [-8.04, -5.62, 24.09], [-5.64, -1.34, 24.07], [-5.8, 2.33, 7.24], [-7.73, 1.22, 6.63], [-7.73, 0.0, 8.65], [-5.8, 4.1, 8.75], [-5.79, 2.72, 10.69], [-7.73, 1.34, 10.65], [-7.73, 0.0, 12.59], [-9.66, -6.83, 12.59], [-5.8, 2.73, 14.53], [-7.73, 1.37, 14.53], [-7.73, 0.0, 16.46], [-9.66, -6.83, 16.46], [-5.8, 2.73, 18.39], [-7.73, 1.37, 18.39], [-7.73, -0.03, 20.32], [-5.82, 4.1, 20.31], [-5.87, 2.68, 22.21], [-7.71, 1.19, 22.32], [-7.78, -0.19, 24.38], [-5.96, 3.81, 24.19], [-1.94, -3.14, 7.24], [-3.87, -4.24, 6.63], [-3.86, -5.46, 8.65], [-1.93, -1.36, 8.75], [-1.93, -2.75, 10.69], [-3.86, -4.12, 10.65], [-3.86, -5.46, 12.59], [-1.93, -1.37, 12.59], [-1.93, -2.73, 14.53], [-3.86, -4.1, 14.53], [-3.86, -5.46, 16.46], [-1.93, -1.37, 16.46], [-1.93, -2.73, 18.39], [-3.86, -4.1, 18.39], [-3.87, -5.48, 20.3], [-1.89, -1.35, 20.3], [-1.81, -2.79, 22.16], [-3.77, -4.05, 22.17], [-3.81, -5.22, 24.17], [-1.97, -1.38, 24.02], [-5.8, -8.6, 7.24], [-3.87, 1.22, 6.63], [-3.86, 0.0, 8.65], [-5.8, -6.83, 8.75], [-5.79, -8.21, 10.69], [-3.86, 1.34, 10.65], [-3.86, 0.0, 12.59], [-5.8, -6.83, 12.59], [-5.8, -8.2, 14.53], [-3.86, 1.37, 14.53], [-3.86, 0.0, 16.46], [-5.8, -6.83, 16.46], [-5.8, -8.2, 18.39], [-3.86, 1.37, 18.39], [-3.84, -0.0, 20.32], [-5.81, -6.81, 20.33], [-5.75, -8.1, 22.33], [-3.82, 1.49, 22.16], [-3.82, 0.09, 24.0], [-5.83, -6.38, 23.96], [-9.66, -3.14, 7.24], [-3.87, -9.7, 6.63], [-3.86, -10.92, 8.65], [-9.66, -1.36, 8.75], [-9.66, -2.75, 10.69], [-3.86, -9.59, 10.65], [0.0, 0.0, 12.59], [-9.66, -1.37, 12.59], [-9.66, -2.73, 14.53], [-3.86, -9.56, 14.53], [0.0, 0.0, 16.46], [-9.66, -1.37, 16.46], [-9.66, -2.73, 18.39], [-3.86, -9.56, 18.39], [-3.86, -10.89, 20.35], [-9.67, -1.36, 20.3], [-9.72, -2.69, 22.25], [-3.88, -9.54, 22.32], [-7.71, 5.33, 24.13], [-9.76, -1.46, 24.26], [-1.47, 0.9, 44.99], [-5.34, 0.79, 45.21], [-5.01, -1.17, 44.57], [-1.62, -0.59, 44.3], [-3.13, -0.77, 43.57], [-0.5, -0.66, 43.12], [-5.75, -1.05, 42.64], [-7.18, -8.35, 41.99], [-3.77, -0.76, 41.51], [-3.94, -2.96, 41.22], [-3.15, 1.26, 41.03], [-2.14, -0.98, 40.03], [-5.27, -0.87, 40.0], [-5.36, -9.87, 39.62], [-1.99, -2.35, 39.14], [-3.41, -2.73, 38.41], [-4.71, 0.67, 38.03], [-2.16, 1.32, 37.64], [-3.58, 0.95, 36.92], [-4.07, -2.47, 36.43], [-0.3, -0.53, 36.05], [-3.43, -0.43, 36.03], [-2.44, -2.66, 34.95], [-5.58, -9.38, 34.92], [-1.8, -0.62, 34.54], [-6.16, -1.3, 34.06], [-3.71, 2.42, 33.33], [-5.02, -1.02, 32.95], [-2.46, -0.36, 32.56], [-3.88, -0.74, 31.84], [-0.51, -0.05, 31.35], [-4.46, 0.51, 30.97], [-3.74, -2.11, 30.95], [-6.59, -1.62, 29.74], [-2.0, -0.19, 29.82], [-2.14, -2.34, 29.4], [-2.59, 1.09, 29.0], [-3.99, 0.67, 28.3], [-5.34, -9.51, 27.86], [-2.86, -2.45, 27.26], [-4.27, -2.97, 26.54], [-4.5, 1.25, 26.3], [-4.98, -2.01, 25.44], [-0.16, 0.07, 25.93], [-5.34, -3.2, 44.99], [-9.2, -3.31, 45.21], [-8.87, -5.27, 44.57], [-5.49, -4.68, 44.3], [-6.99, -4.87, 43.57], [-4.36, -4.76, 43.12], [-9.62, -5.15, 42.64], [-7.18, -1.52, 41.99], [-7.63, -4.86, 41.51], [-7.81, -7.06, 41.22], [-7.01, -2.84, 41.03], [-6.0, -5.08, 40.03], [-9.14, -4.97, 40.0], [-5.36, -3.04, 39.62], [-5.85, -6.45, 39.14], [-7.27, -6.82, 38.41], [-8.58, -3.43, 38.03], [-6.02, -2.78, 37.64], [-7.44, -3.15, 36.92], [-7.94, -6.56, 36.43], [-4.16, -4.63, 36.05], [-7.3, -4.52, 36.03], [-6.3, -6.76, 34.95], [-5.58, -2.55, 34.92], [-5.66, -4.72, 34.54], [-10.02, -5.4, 34.06], [-7.58, -1.68, 33.33], [-8.88, -5.11, 32.95], [-6.32, -4.46, 32.56], [-7.75, -4.84, 31.84], [-4.38, -4.15, 31.35], [-8.33, -3.58, 30.97], [-7.6, -6.21, 30.95], [-10.56, -5.72, 29.91], [-5.91, -4.22, 29.89], [-5.96, -6.41, 29.56], [-6.48, -3.04, 28.9], [-7.95, -3.37, 28.25], [-5.36, -2.99, 27.73], [-6.7, -5.87, 27.72], [-8.08, -6.29, 26.92], [-8.85, -2.94, 26.31], [-8.22, -5.03, 25.81], [-4.02, -4.41, 25.77], [-5.34, 3.63, 44.99], [-1.47, -1.94, 45.21], [-8.87, 1.56, 44.57], [-5.49, 2.15, 44.3], [-6.99, 1.96, 43.57], [-4.36, 2.07, 43.12], [-1.89, -3.78, 42.64], [-11.04, -5.62, 41.99], [-7.63, 1.97, 41.51], [-7.81, -0.23, 41.22], [-7.01, 3.99, 41.03], [-6.0, 1.75, 40.03], [-1.41, -3.6, 40.0], [-9.22, -7.13, 39.62], [-5.85, 0.38, 39.14], [-7.27, 0.01, 38.41], [-0.85, -2.06, 38.03], [-6.02, 4.05, 37.64], [-7.44, 3.68, 36.92], [-7.94, 0.27, 36.43], [-4.16, 2.2, 36.05], [-7.3, 2.31, 36.03], [-6.3, 0.07, 34.95], [-9.44, -6.65, 34.92], [-5.66, 2.11, 34.54], [-2.29, -4.03, 34.06], [-7.58, 5.15, 33.33], [-8.88, 1.71, 32.95], [-6.32, 2.37, 32.56], [-7.75, 1.99, 31.84], [-4.38, 2.68, 31.35], [-8.33, 3.24, 30.97], [-7.6, 0.62, 30.95], [-2.82, -4.35, 29.83], [-5.81, 2.67, 29.73], [-5.91, 0.42, 29.48], [-6.54, 3.89, 28.94], [-7.96, 3.42, 28.2], [-9.42, -6.39, 27.8], [-6.55, 0.86, 27.59], [-7.89, 0.24, 26.95], [-0.94, -2.17, 26.17], [-8.15, 1.18, 25.61], [-7.66, -7.73, 26.37], [-9.2, -0.47, 44.99], [-5.34, -6.04, 45.21], [-5.01, -8.0, 44.57], [-9.35, -1.95, 44.3], [-3.13, -7.6, 43.57], [-8.22, -2.03, 43.12], [-5.75, -7.88, 42.64], [-3.31, -4.25, 41.99], [-3.77, -7.59, 41.51], [-3.94, -9.79, 41.22], [-3.15, -5.57, 41.03], [-9.86, -2.34, 40.03], [-5.27, -7.7, 40.0], [-9.22, -0.3, 39.62], [-9.72, -3.71, 39.14], [-3.41, -9.56, 38.41], [-4.71, -6.16, 38.03], [-2.16, -5.51, 37.64], [-3.58, -5.88, 36.92], [-4.07, -9.3, 36.43], [-8.02, -1.9, 36.05], [-3.43, -7.26, 36.03], [-10.17, -4.03, 34.95], [-9.44, 0.18, 34.92], [-9.53, -1.99, 34.54], [-6.16, -8.13, 34.06], [-3.71, -4.41, 33.33], [-5.02, -7.85, 32.95], [-10.19, -1.73, 32.56], [-3.88, -7.57, 31.84], [-8.24, -1.42, 31.35], [-4.46, -6.32, 30.97], [-3.74, -8.94, 30.95], [-6.58, -8.47, 29.91], [-9.7, -1.49, 29.79], [-9.81, -3.71, 29.5], [-2.64, -5.72, 28.93], [-4.03, -6.23, 28.24], [-9.22, 0.22, 27.86], [-10.48, -3.64, 27.54], [-4.15, -9.48, 26.77], [-5.13, -6.53, 26.4], [-4.41, -8.32, 25.73], [-7.6, -1.18, 26.25]], "largest_force_eV_per_A": 0.07}, "run_times": ["structure search with the learned potential PET-MAD and D3 (276 atoms): 1,071 s on 16 vCPUs (AMD EPYC).", "r²SCAN+rVV10 potentials and edges of a bulk crystal in our DFT code, 2 runs (2 to 11 atoms): 7 to 12 s each on 16 vCPUs (AMD EPYC).", "HSE06 band edges of a bulk crystal in our DFT code, 2 runs (2 to 11 atoms): 4 to 8 s each on 16 vCPUs (AMD EPYC).", "r²SCAN+rVV10 relaxation of a slab in our DFT code, 3 runs (100 to 276 atoms): 26 to 855 s each on 16 vCPUs (AMD EPYC, Intel Xeon).", "r²SCAN+rVV10 single point of a slab in our DFT code, 3 runs (100 to 276 atoms): 67 to 993 s each on 16 vCPUs (AMD EPYC, Intel Xeon)."]}